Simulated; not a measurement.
{"formula": "SrLaPt2", "space_group": "P4/mmm", "property": "orbital make-up of the electronic states", "method": {"name": "r²SCAN, with Löwdin's projections of the states", "program": "our DFT code", "known_error": "In our tests on 61 crystals, our DFT code and VASP agreed within 0.05 eV on a centre and 1 point on a share nine times in ten, but another choice of orbitals often changes a share by 10 to 60% of itself, and typically moves a centre by 0.1 eV, or by 0.3 for an early metal's d and 0.7 for a metal's p."}, "notes": ["Our DFT code projects the states on free atoms' orbitals, made orthogonal by Löwdin's method, and our own script averages over energy, so counts and shares are approximate.", "A shell's centre is the mean energy of the middle 80% of its filled states, over all its element's atoms, and its marks are the means around their 10% and 90% points. Its count includes its share of the bonds, so a formally empty shell has one too.", "Energies are from the Fermi level, and states are counted down to −12 eV, or −17 for La 5d. A shell may have gaps between its marks, so its centre is a mean and needn't be a level. Weight in a distant band can pull a mark far out, and the centre too.", "Densities of states are of both spins, and are converged to about 5%, except beside narrow peaks and in dips. Those at the Fermi level are averaged over about 0.1 eV, so beside a steep edge they take in its tail.", "The rest of the states lies in shells that aren't named, such as most elements' outer s, or in no orbital, as between the atoms. Most metals' empty p shells aren't projected on, so their neighbours' counts and shares take in part of that weight.", "The empty d shell of Sr is projected on for the shares, and not for the counts.", "The d shells of Sr and La are wide enough to take in part of the neighbours' states, so their weight in the filled states and at the Fermi level can be too high.", "The f shell of La is empty in the free atom, so its count is mixed in from other states, and its weight in the filled states and at the Fermi level depends much on the projection.", "These states are calculated without spin–orbit coupling, which would split Pt 5d."], "structure": {"cell": {"a": 3.67, "c": 7.334}, "sites": [["Sr", "1a", 0, 0, 0], ["La", "1b", 0, 0, 0.5], ["Pt", "2h", 0.5, 0.5, 0.2776]], "relaxed_in": "r²SCAN", "starting_structure": "a guess, made by putting other elements into a known structure and scaling its cell"}, "values": {"filled_shells": {"La 5d": {"electrons_per_atom": 2.2, "centre_eV": -3.16, "lower_mark_eV": -4.6, "upper_mark_eV": -0.4}, "La 4f": {"electrons_per_atom": 0.2, "centre_eV": -2.72, "lower_mark_eV": -3.8, "upper_mark_eV": -1.0}, "Pt 5d": {"electrons_per_atom": 9.2, "centre_eV": -2.99, "lower_mark_eV": -3.9, "upper_mark_eV": -2.0}}, "states_at_the_fermi_level_per_eV_per_atom": 0.4, "mean_states_per_eV_per_atom_in_ranges_from_the_fermi_level": {"−1.5 to 0 eV": 0.26, "−0.3 to 0 eV": 0.42, "0 to 0.3 eV": 0.42, "0 to 1.5 eV": 0.59}, "shares_at_the_fermi_level_percent": {"La 5d": 36, "Sr 4d": 19, "Pt 5d": 16, "La 4f": 3, "the rest": 26}, "states_at_the_fermi_level_per_eV_per_atom_of_its_element": {"Sr 4d": 0.31, "La 5d": 0.58, "La 4f": 0.048, "Pt 5d": 0.13}}, "ground_state": {"method": "r²SCAN", "program": "our DFT code", "energy_above_hull_meV_per_atom": 62, "magnetic_order": "none"}, "notes_on_the_results": {"notes": ["Within 1.5 eV of the Fermi level the density of states, per eV and atom and averaged over about 0.1 eV, is highest (0.83) at the upper end of that range. Within 1.5 eV of the Fermi level it is lowest (0.057) at −1.05 eV.", "The remaining notes are on the crystal's structure and ground state.", "The crystal lies 62 meV per atom above another structure of this formula, one built by analogy with a form of SrLaGa₂, in space group P2_1/m."]}, "run_times": {"this_property": ["Our DFT code, r²SCAN single point with density of states, 2 runs (4 atoms, 500 k-points, 2,916-point k-mesh for the density of states): 21 to 65 s each on 4 vCPUs.", "Of these, the runs added for the analysis of the shells (methods run: r²SCAN) used 84 vCPU-seconds.", "Of these, the runs added for the analysis of the Fermi level (methods run: r²SCAN) used 4.3 vCPU-minutes.", "A calculation may also rest on runs that weren't added for it."]}}